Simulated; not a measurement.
{"material": "R-3m YOF(0001) on Fm-3m GeTe(111)", "family": "junctions of semiconductors and insulators", "design": {"substrate": "GeTe Fm-3m", "film": "YOF", "fit": 1}, "method": "One abrupt interface between two stoichiometric slabs in vacuum, at 0 K, with the film strained to the substrate. Indices are on the axes of each space group's standard setting. Each crystal was relaxed beforehand in r²SCAN+rVV10 in VASP. The learned potential PET-MAD ranked its faces and endings, and with D3 chose the arrangement, and but for magnetic metals and some other magnets set the film's thinning and inner displacements and each slab's far face, which DFT holds as they are. r²SCAN+rVV10 in our DFT code (PAW, 480 eV, dipole correction) relaxed up to 6 Å on each side of the interface, and the same atoms of each slab alone, for up to three pairs of endings. The values are those of the pair with the highest work of separation less the cost of its two cuts, which is the potential's less what the bare slabs gain in DFT. Band edges are those of the unstrained bulk crystals in HSE06, plus any spin–orbit shift from r²SCAN in VASP, lined up by the atoms' potentials in each slab's middle, and followed to the interface along any field there.", "check_against_measurements": {"summary": "The valence offsets were compared with published measurements on 103 pairs, whatever face was measured, and the conduction offsets on 40, many of them derived from measured gaps. They were 0.91 and 0.93 eV off (root mean square). Half of the valence offsets were within 0.38 eV, but 19 missed by over 1 eV, and the worst by 3.9 eV. Sorted afterwards, those with a face that is said to be made neutral by a partly filled plane, or with a warning of a field, did no better than predicting no change, and those with a gap of over 6 eV were about 1.2 eV off. The work and the dipole are unchecked. About a fifth of the library was added after this comparison: most of its magnets, ordered alloys and semimetals, every crystal of over 24 atoms, and those with Pr, Nd or a noble gas.", "properties": {"valence offset": {"bar": "missed, with a mean error in a change of 0.92 eV, against a bar of 0.35 and 1.76 for predicting no change", "least_change_taken_as_resolved": "0.95 eV"}, "conduction offset": {"bar": "missed, with a mean error in a change of 0.70 eV, against a bar of 0.35 and 1.42 for predicting no change", "least_change_taken_as_resolved": "0.95 eV"}}}, "known_limit": "Our DFT code often warns that a k-mesh, which is shifted off Γ, lacks the crystal's symmetry. For 107 bulk crystals with that warning, the HSE06 gaps were within 0.1 eV of VASP's. Its effect on the slabs is untested.", "warnings": ["Spin–orbit coupling may close or invert GeTe's gap, which these edges don't allow for, so they may be out by a few tenths of an eV.", "Nothing tests how far the two crystals would react in time, or whether this interface could be grown. Other faces, endings or oxygen contents can give very different values."], "caution": "Some of these results are doubtful; see the notes after them.", "substrate": {"formula": "GeTe", "space_group": "Fm-3m", "lattice_lengths_A": [5.945, 5.945, 5.945], "face": "(111)", "cells_in_the_ending": 2, "outer_planes_before_relaxing": "Ge, Te₂ at 1.7 Å", "on_the_relaxed_bare_face": "each element's outermost atom lies at a depth of 0.0 Å for Ge and 1.3 Å for Te", "hse06_gap_eV": 0.28, "r2scan_rvv10_gap_without_spin_orbit_coupling_eV": 0.12, "spin_orbit_coupling_included": true, "bare_ionisation_energy_eV": 4.43, "bare_electron_affinity_eV": 4.15}, "film": {"formula": "YOF", "space_group": "R-3m", "lattice_lengths_A": [3.786, 3.786, 18.832], "face": "(0001)", "cells_in_the_ending": 1, "outer_planes_before_relaxing": "F, Y at 1.0 Å, O at 1.6 Å", "on_the_relaxed_bare_face": "each element's outermost atom lies at a depth of 0.0 Å for F, 1.1 Å for Y and 1.8 Å for O", "note": "The lattice lengths are the unstrained crystal's, and the bare levels the strained film's.", "hse06_gap_eV": 6.66, "r2scan_rvv10_gap_without_spin_orbit_coupling_eV": 5.47, "spin_orbit_coupling_included": true, "bare_ionisation_energy_eV": 7.73, "bare_electron_affinity_eV": 1.07}, "fit": "8 cells of YOF(0001) on 6 of GeTe(111), with [1-210] along [1-21], in 91.8 Å² and 228 atoms; the film is strained by −3.9% and −3.9% in the plane and +4.1% along its normal", "values": {"valence_offset_eV": -3.39, "conduction_offset_eV": 2.99, "work_of_separation_J_per_m2": 0.21, "shortest_distance_across_A": 2.8, "interface_dipole_eV": -0.09, "alignment": "straddling (type I), with the lower conduction edge in GeTe and the higher valence edge in GeTe"}, "standard_errors": {}, "definitions": {"valence_offset_eV": "The film's valence edge less the substrate's.", "conduction_offset_eV": "The film's conduction edge less the substrate's.", "work_of_separation_J_per_m2": "The energy to part the interface into two relaxed slabs, with the film still strained.", "shortest_distance_across_A": "The shortest distance between an atom of the substrate and one of the film.", "interface_dipole_eV": "How far joining raises the film's levels against the substrate's, from where a common vacuum level puts them."}, "search": ["the learned potential PET-MAD, with D3's dispersion, relaxed 32 placings, and has a work of separation of 0.28 J/m² for this one", "GeTe(111) is made neutral by a partly filled outer plane, and ends, before relaxing and in 2 cells of its face, in Ge, Te₂ at 1.7 Å", "YOF ends, before relaxing and in one cell of its face, in F, Y at 1.0 Å, O at 1.6 Å"], "other_endings": [], "bonding": "shortest distance across 2.80 Å (F–Ge, the film's atom first); contacts within 1.17 times their covalent radii and 0.7 Å of both atoms' shortest: none", "structure": {"cell_A": [[0.0, 7.281, 0.0], [-12.611, 0.0, 0.0], [0.0, 0.0, 57.6]], "symbols": "Ge Te Te Ge Ge Te Te Ge Ge Te Te Ge Ge Te Te Ge Ge Te Te Ge Ge Te Te Ge Ge Te Te Ge Ge Te Te Ge Ge Te Te Ge Ge Te Te Ge Ge Te Te Ge Ge Te Te Ge Ge Te Te Ge Ge Te Te Ge Ge Te Te Ge Ge Te Te Ge Ge Te Te Ge Ge Te Te Ge Ge Te Te Ge Ge Te Te Ge Ge Te Te Ge F Y O O Y F F Y O O Y F F Y O O Y F F Y O O Y F F Y O O Y F F Y O O Y F F Y O O Y F F Y O O Y F F Y O O Y F F Y O O Y F F Y O O Y F F Y O O Y F F Y O O Y F F Y O O Y F F Y O O Y F F Y O O Y F F Y O O Y F F Y O O Y F F Y O O Y F F Y O O Y F F Y O O Y F F Y O O Y F F Y O O Y F F Y O O Y F", "substrate_atoms": 84, "positions_from_the_learned_potential_A": [[-6.29, 6.06, 6.68], [-8.39, 4.82, 8.05], [-6.3, 1.15, 8.07], [-8.4, 0.04, 9.6], [-6.3, 3.71, 10.12], [-6.3, 6.01, 11.67], [-8.4, 2.41, 11.59], [-6.31, 1.21, 13.35], [-4.2, 4.85, 13.35], [-8.41, 7.28, 15.07], [-6.31, 3.64, 15.07], [-8.41, 2.43, 16.79], [-6.31, 6.07, 16.79], [-6.31, 1.21, 18.5], [-4.2, 4.85, 18.5], [-6.31, 3.64, 20.22], [-8.41, 7.28, 20.22], [-8.41, 2.43, 21.93], [-6.31, 6.07, 21.93], [-8.41, 4.85, 23.65], [-6.31, 1.21, 23.65], [-6.31, 3.68, 25.31], [-8.38, 0.02, 25.39], [-6.32, 6.02, 26.86], [-8.39, 2.36, 27.37], [-8.35, 4.88, 28.93], [-6.3, 1.17, 28.82], [-6.34, 3.51, 30.26], [-2.09, 6.06, 6.68], [-4.19, 4.82, 8.05], [-2.1, 1.15, 8.07], [-4.2, 0.04, 9.6], [-2.1, 3.71, 10.12], [-2.1, 6.01, 11.67], [-4.2, 2.41, 11.59], [-2.1, 1.21, 13.35], [-0.0, 4.85, 13.35], [-4.2, 7.28, 15.07], [-2.1, 3.64, 15.07], [-4.2, 2.43, 16.79], [-2.1, 6.07, 16.79], [-2.1, 1.21, 18.5], [-0.0, 4.85, 18.5], [-2.1, 3.64, 20.22], [-4.2, 7.28, 20.22], [-4.2, 2.43, 21.93], [-2.1, 6.07, 21.93], [-4.2, 4.85, 23.65], [-2.1, 1.21, 23.65], [-2.1, 3.7, 25.33], [-4.23, 0.03, 25.39], [-2.07, 5.99, 26.88], [-4.22, 2.36, 27.36], [-4.26, 4.86, 29.03], [-2.13, 1.3, 28.97], [-2.07, 3.7, 30.25], [-10.49, 6.06, 6.68], [-12.6, 4.82, 8.05], [-10.5, 1.15, 8.07], [-12.6, 0.04, 9.6], [-10.5, 3.71, 10.12], [-10.51, 6.01, 11.67], [-12.61, 2.41, 11.59], [-10.51, 1.21, 13.35], [-8.41, 4.85, 13.35], [0.0, 7.28, 15.07], [-10.51, 3.64, 15.07], [0.0, 2.43, 16.79], [-10.51, 6.07, 16.79], [-10.51, 1.21, 18.5], [-8.41, 4.85, 18.5], [-10.51, 3.64, 20.22], [0.0, 7.28, 20.22], [0.0, 2.43, 21.93], [-10.51, 6.07, 21.93], [0.0, 4.85, 23.65], [-10.51, 1.21, 23.65], [-10.51, 3.7, 25.33], [-0.01, 0.0, 25.41], [-10.55, 5.97, 26.9], [-0.0, 2.39, 27.45], [-12.61, 4.99, 28.78], [-10.49, 1.34, 29.02], [-10.53, 3.77, 30.24], [-4.1, 1.32, 50.92], [-3.05, 6.78, 49.78], [-5.15, 6.78, 49.15], [-3.05, 6.78, 47.46], [-2.0, 4.96, 46.84], [-4.1, 1.32, 45.72], [-2.0, 1.32, 44.35], [-4.1, 1.32, 43.25], [-3.05, 6.78, 42.63], [-4.1, 1.32, 40.91], [-3.05, 6.78, 40.29], [-5.15, 6.78, 39.18], [-3.04, 6.78, 37.78], [-2.0, 4.96, 36.69], [-4.1, 1.33, 36.07], [-2.0, 1.33, 34.35], [-4.11, 1.31, 33.77], [-3.06, 6.78, 32.58], [-0.95, 6.78, 50.92], [-12.51, 4.96, 49.78], [-2.0, 4.96, 49.15], [-12.51, 4.96, 47.46], [-11.46, 3.14, 46.84], [-0.95, 6.78, 45.72], [-11.46, 6.78, 44.35], [-0.95, 6.78, 43.25], [-12.51, 4.96, 42.63], [-0.95, 6.78, 40.91], [-12.51, 4.96, 40.29], [-2.0, 4.96, 39.18], [-12.51, 4.96, 37.78], [-11.46, 3.14, 36.68], [-0.95, 6.78, 36.05], [-11.46, 6.78, 34.35], [-0.96, 6.78, 33.74], [-12.52, 4.98, 32.58], [-4.1, 4.96, 50.92], [-3.05, 3.14, 49.78], [-5.15, 3.14, 49.15], [-3.05, 3.14, 47.46], [-2.0, 1.32, 46.84], [-4.1, 4.96, 45.72], [-2.0, 4.96, 44.35], [-4.1, 4.96, 43.25], [-3.05, 3.14, 42.63], [-4.1, 4.96, 40.91], [-3.05, 3.14, 40.29], [-5.15, 3.14, 39.18], [-3.04, 3.14, 37.78], [-2.0, 1.32, 36.69], [-4.1, 4.96, 36.07], [-2.01, 4.95, 34.35], [-4.11, 4.98, 33.77], [-3.12, 3.11, 32.56], [-0.95, 3.14, 50.92], [-12.51, 1.32, 49.78], [-2.0, 1.32, 49.15], [-12.51, 1.32, 47.46], [-11.46, 6.78, 46.84], [-0.95, 3.14, 45.72], [-11.46, 3.14, 44.35], [-0.95, 3.14, 43.25], [-12.51, 1.32, 42.63], [-0.95, 3.14, 40.91], [-12.51, 1.32, 40.29], [-2.0, 1.32, 39.18], [-12.51, 1.32, 37.78], [-11.46, 6.78, 36.68], [-0.94, 3.14, 36.05], [-11.45, 3.14, 34.33], [-0.94, 3.14, 33.75], [-12.52, 1.33, 32.56], [-10.41, 1.32, 50.92], [-9.36, 6.78, 49.78], [-11.46, 6.78, 49.15], [-9.36, 6.78, 47.46], [-8.3, 4.96, 46.84], [-10.41, 1.32, 45.72], [-8.3, 1.32, 44.35], [-10.41, 1.32, 43.25], [-9.36, 6.78, 42.63], [-10.41, 1.32, 40.91], [-9.36, 6.78, 40.29], [-11.46, 6.78, 39.18], [-9.36, 6.78, 37.78], [-8.31, 4.96, 36.69], [-10.41, 1.32, 36.05], [-8.31, 1.32, 34.37], [-10.41, 1.31, 33.73], [-9.35, 6.78, 32.58], [-7.25, 6.78, 50.92], [-6.2, 4.96, 49.78], [-8.3, 4.96, 49.15], [-6.2, 4.96, 47.46], [-5.15, 3.14, 46.84], [-7.25, 6.78, 45.72], [-5.15, 6.78, 44.35], [-7.25, 6.78, 43.25], [-6.2, 4.96, 42.63], [-7.26, 6.78, 40.91], [-6.2, 4.96, 40.29], [-8.3, 4.96, 39.18], [-6.21, 4.96, 37.79], [-5.15, 3.14, 36.7], [-7.26, 6.78, 36.07], [-5.16, 6.78, 34.39], [-7.26, 6.79, 33.77], [-6.19, 5.04, 32.6], [-10.41, 4.96, 50.92], [-9.36, 3.14, 49.78], [-11.46, 3.14, 49.15], [-9.36, 3.14, 47.46], [-8.3, 1.32, 46.84], [-10.41, 4.96, 45.72], [-8.3, 4.96, 44.35], [-10.41, 4.96, 43.25], [-9.36, 3.14, 42.63], [-10.41, 4.96, 40.91], [-9.36, 3.14, 40.29], [-11.46, 3.14, 39.18], [-9.36, 3.14, 37.78], [-8.31, 1.32, 36.69], [-10.41, 4.96, 36.05], [-8.31, 4.95, 34.36], [-10.41, 4.97, 33.74], [-9.3, 3.11, 32.56], [-7.25, 3.14, 50.92], [-6.2, 1.32, 49.78], [-8.3, 1.32, 49.15], [-6.2, 1.32, 47.46], [-5.15, 6.78, 46.84], [-7.25, 3.14, 45.72], [-5.15, 3.14, 44.35], [-7.25, 3.14, 43.25], [-6.2, 1.32, 42.63], [-7.26, 3.14, 40.91], [-6.2, 1.32, 40.29], [-8.3, 1.32, 39.18], [-6.21, 1.32, 37.79], [-5.16, 6.78, 36.7], [-7.25, 3.14, 36.07], [-5.15, 3.15, 34.36], [-7.25, 3.14, 33.76], [-6.2, 1.3, 32.61]], "relaxed_positions_A": [[-6.29, 6.06, 6.68], [-8.39, 4.82, 8.05], [-6.3, 1.15, 8.07], [-8.4, 0.04, 9.6], [-6.3, 3.71, 10.12], [-6.3, 6.01, 11.67], [-8.4, 2.41, 11.59], [-6.31, 1.21, 13.35], [-4.2, 4.85, 13.35], [-8.41, 7.28, 15.07], [-6.31, 3.64, 15.07], [-8.41, 2.43, 16.79], [-6.31, 6.07, 16.79], [-6.31, 1.21, 18.5], [-4.2, 4.85, 18.5], [-6.31, 3.64, 20.22], [-8.41, 7.28, 20.22], [-8.41, 2.43, 21.93], [-6.31, 6.07, 21.93], [-8.41, 4.85, 23.65], [-6.31, 1.21, 23.65], [-6.3, 3.67, 25.33], [-8.39, 0.04, 25.38], [-6.31, 6.04, 26.84], [-8.4, 2.38, 27.33], [-8.39, 4.92, 28.86], [-6.3, 1.18, 28.81], [-6.33, 3.53, 30.14], [-2.09, 6.06, 6.68], [-4.19, 4.82, 8.05], [-2.1, 1.15, 8.07], [-4.2, 0.04, 9.6], [-2.1, 3.71, 10.12], [-2.1, 6.01, 11.67], [-4.2, 2.41, 11.59], [-2.1, 1.21, 13.35], [0.0, 4.85, 13.35], [-4.2, 7.28, 15.07], [-2.1, 3.64, 15.07], [-4.2, 2.43, 16.79], [-2.1, 6.07, 16.79], [-2.1, 1.21, 18.5], [0.0, 4.85, 18.5], [-2.1, 3.64, 20.22], [-4.2, 7.28, 20.22], [-4.2, 2.43, 21.93], [-2.1, 6.07, 21.93], [-4.2, 4.85, 23.65], [-2.1, 1.21, 23.65], [-2.11, 3.68, 25.33], [-4.21, 0.04, 25.38], [-2.09, 6.03, 26.84], [-4.2, 2.37, 27.33], [-4.22, 4.89, 28.92], [-2.1, 1.26, 28.89], [-2.01, 3.68, 30.11], [-10.49, 6.06, 6.68], [-12.6, 4.82, 8.05], [-10.5, 1.15, 8.07], [-12.6, 0.04, 9.6], [-10.5, 3.71, 10.12], [-10.51, 6.01, 11.67], [-12.61, 2.41, 11.59], [-10.51, 1.21, 13.35], [-8.41, 4.85, 13.35], [0.0, 7.28, 15.07], [-10.51, 3.64, 15.07], [0.0, 2.43, 16.79], [-10.51, 6.07, 16.79], [-10.51, 1.21, 18.5], [-8.41, 4.85, 18.5], [-10.51, 3.64, 20.22], [0.0, 7.28, 20.22], [0.0, 2.43, 21.93], [-10.51, 6.07, 21.93], [0.0, 4.85, 23.65], [-10.51, 1.21, 23.65], [-10.5, 3.68, 25.33], [-0.0, 0.04, 25.38], [-10.52, 6.02, 26.84], [-0.0, 2.39, 27.33], [-12.6, 4.99, 28.72], [-10.51, 1.29, 28.92], [-10.57, 3.72, 30.12], [-4.11, 1.32, 50.89], [-3.06, 6.78, 49.75], [-5.16, 6.78, 49.12], [-3.06, 6.78, 47.43], [-2.01, 4.96, 46.81], [-4.11, 1.32, 45.69], [-2.01, 1.32, 44.32], [-4.11, 1.32, 43.22], [-3.06, 6.78, 42.6], [-4.11, 1.32, 40.88], [-3.06, 6.78, 40.26], [-5.16, 6.78, 39.15], [-3.05, 6.78, 37.78], [-2.0, 4.96, 36.66], [-4.1, 1.32, 36.06], [-2.01, 1.32, 34.35], [-4.12, 1.31, 33.75], [-3.07, 6.78, 32.6], [-0.95, 6.78, 50.89], [-12.51, 4.96, 49.75], [-2.01, 4.96, 49.12], [-12.52, 4.96, 47.43], [-11.46, 3.14, 46.81], [-0.96, 6.78, 45.69], [-11.46, 6.78, 44.32], [-0.96, 6.78, 43.22], [-12.52, 4.96, 42.6], [-0.96, 6.78, 40.88], [-12.52, 4.96, 40.26], [-2.01, 4.96, 39.15], [-12.51, 4.96, 37.77], [-11.46, 3.14, 36.66], [-0.96, 6.78, 36.03], [-11.47, 6.78, 34.34], [-0.96, 6.78, 33.71], [-12.52, 4.97, 32.59], [-4.11, 4.96, 50.89], [-3.06, 3.14, 49.75], [-5.16, 3.14, 49.12], [-3.06, 3.14, 47.43], [-2.01, 1.32, 46.81], [-4.11, 4.96, 45.69], [-2.01, 4.96, 44.32], [-4.11, 4.96, 43.22], [-3.06, 3.14, 42.6], [-4.11, 4.96, 40.88], [-3.06, 3.14, 40.26], [-5.16, 3.14, 39.15], [-3.05, 3.14, 37.78], [-2.0, 1.32, 36.66], [-4.1, 4.96, 36.06], [-2.01, 4.95, 34.34], [-4.11, 4.97, 33.75], [-3.13, 3.12, 32.61], [-0.95, 3.14, 50.89], [-12.51, 1.32, 49.75], [-2.01, 1.32, 49.12], [-12.52, 1.32, 47.43], [-11.46, 6.78, 46.81], [-0.96, 3.14, 45.69], [-11.46, 3.14, 44.32], [-0.96, 3.14, 43.22], [-12.52, 1.32, 42.6], [-0.96, 3.14, 40.88], [-12.52, 1.32, 40.26], [-2.01, 1.32, 39.15], [-12.52, 1.32, 37.77], [-11.47, 6.78, 36.66], [-0.95, 3.14, 36.03], [-11.46, 3.14, 34.33], [-0.95, 3.14, 33.72], [-12.52, 1.32, 32.58], [-10.41, 1.32, 50.89], [-9.36, 6.78, 49.75], [-11.46, 6.78, 49.12], [-9.36, 6.78, 47.43], [-8.31, 4.96, 46.81], [-10.41, 1.32, 45.69], [-8.31, 1.32, 44.32], [-10.41, 1.32, 43.22], [-9.36, 6.78, 42.6], [-10.41, 1.32, 40.88], [-9.36, 6.78, 40.26], [-11.46, 6.78, 39.15], [-9.37, 6.78, 37.77], [-8.32, 4.96, 36.67], [-10.42, 1.32, 36.04], [-8.31, 1.32, 34.37], [-10.41, 1.31, 33.72], [-9.35, 6.78, 32.59], [-7.26, 6.78, 50.89], [-6.21, 4.96, 49.75], [-8.31, 4.96, 49.12], [-6.21, 4.96, 47.43], [-5.16, 3.14, 46.81], [-7.26, 6.78, 45.69], [-5.16, 6.78, 44.32], [-7.26, 6.78, 43.22], [-6.21, 4.96, 42.6], [-7.26, 6.78, 40.88], [-6.21, 4.96, 40.26], [-8.31, 4.96, 39.15], [-6.21, 4.96, 37.78], [-5.16, 3.14, 36.68], [-7.27, 6.78, 36.06], [-5.16, 6.78, 34.39], [-7.26, 6.78, 33.75], [-6.2, 5.02, 32.63], [-10.41, 4.96, 50.89], [-9.36, 3.14, 49.75], [-11.46, 3.14, 49.12], [-9.36, 3.14, 47.43], [-8.31, 1.32, 46.81], [-10.41, 4.96, 45.69], [-8.31, 4.96, 44.32], [-10.41, 4.96, 43.22], [-9.36, 3.14, 42.6], [-10.41, 4.96, 40.88], [-9.36, 3.14, 40.26], [-11.46, 3.14, 39.15], [-9.37, 3.14, 37.77], [-8.32, 1.32, 36.67], [-10.42, 4.96, 36.04], [-8.31, 4.96, 34.36], [-10.41, 4.96, 33.72], [-9.3, 3.1, 32.6], [-7.26, 3.14, 50.89], [-6.21, 1.32, 49.75], [-8.31, 1.32, 49.12], [-6.21, 1.32, 47.43], [-5.16, 6.78, 46.81], [-7.26, 3.14, 45.69], [-5.16, 3.14, 44.32], [-7.26, 3.14, 43.22], [-6.21, 1.32, 42.6], [-7.26, 3.14, 40.88], [-6.21, 1.32, 40.26], [-8.31, 1.32, 39.15], [-6.21, 1.32, 37.78], [-5.16, 6.78, 36.68], [-7.26, 3.14, 36.06], [-5.16, 3.14, 34.37], [-7.25, 3.14, 33.75], [-6.2, 1.3, 32.62]], "largest_force_eV_per_A": 0.011}, "notes_on_the_results": {"warnings": ["GeTe's bare levels, and so the dipole, are those of its partly filled plane, and may be far from a real surface's. So may the line-up, where the crystals hardly bond.", "In the slab of YOF, the elements' potentials have shifted from the bulk's by amounts that differ by 0.39 eV, and their mean places its edges."]}, "run_times": ["structure search with the learned potential PET-MAD and D3 (228 atoms): 429 s on 16 vCPUs (AMD EPYC).", "r²SCAN+rVV10 potentials and edges of a bulk crystal in our DFT code, 2 runs (2 to 6 atoms): 3 to 11 s each on 16 vCPUs (AMD EPYC).", "HSE06 band edges of a bulk crystal in our DFT code, 2 runs (2 to 6 atoms): 5 to 9 s each on 16 vCPUs (AMD EPYC).", "r²SCAN+rVV10 relaxation of a slab in our DFT code, 3 runs (84 to 228 atoms): 120 to 1,153 s each on 16 vCPUs (AMD EPYC, Intel Xeon).", "r²SCAN+rVV10 single point of a slab in our DFT code, 3 runs (84 to 228 atoms): 80 to 666 s each on 16 vCPUs (AMD EPYC)."]}